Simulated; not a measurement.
{"formula": "TiPtIn2", "space_group": "Cmcm", "property": "Bader charges", "method": {"name": "r²SCAN, with Bader's analysis of the density", "program": "our DFT code", "known_error": "In our tests on over 100 crystals, our DFT code's and VASP's mean charges of an element differed by 0.01 e in the median, and by about 0.3 e at most, in perchlorates, where our DFT code's match a calculation with all the electrons."}, "notes": ["A Bader charge is not an oxidation state: in a salt it's usually smaller, and in an alloy it also counts how the atoms share the space.", "Our own script averages the atoms' charges, and gives any maximum of the density on a bond between two like atoms of a non-metal or metalloid to those atoms.", "Electrons between the atoms, as in an electride, count as an atom's unless the density has a maximum there.", "The values leave out spin–orbit coupling.", "The remaining notes are on the crystal's structure and ground state.", "r²SCAN can give a metal moments that are too large, or that the real one lacks, and can choose the wrong order."], "caution": "The crystal's structure or ground state is in some doubt; see the notes after the results.", "structure": {"cell": {"a": 4.633, "b": 10.975, "c": 6.204}, "sites": [["Ti", "4c", 0, 0.0771, 0.25], ["Pt", "4c", 0, 0.8516, 0.25], ["In", "8f", 0, 0.3602, 0.0115]], "relaxed_in": "r²SCAN", "starting_structure": "a guess, made by putting other elements into a known structure and scaling its cell"}, "values": {"mean_charges_e": {"Ti": 1.3, "Pt": -1.58, "In": 0.14}, "mean_basin_volumes_Å3": {"Ti": 12.7, "Pt": 25.2, "In": 20.5}}, "ground_state": {"method": "r²SCAN", "program": "our DFT code", "energy_above_hull_meV_per_atom": 195, "magnetic_order": "antiferromagnetic"}, "notes_on_the_results": {"notes": ["The remaining notes are on the crystal's structure and ground state.", "The crystal's relaxation moved far from the starting structure.", "Started from a learned potential's guess instead, DFT relaxes the crystal into another form, with space group Cmcm and 19.09 Å³ per atom, which is 44 meV per atom lower, and which the energy above the hull doesn't count."]}, "run_times": {"this_property": ["Our DFT code, r²SCAN single point with Bader charges (16 atoms, 336 k-points, spin-polarised): 76 s on 16 vCPUs (AMD EPYC)."]}}